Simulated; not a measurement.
{"series": "Diffusion of Br along interfaces of Mo (bcc)", "what_changes": "the liner or cap", "about": "These values are gathered from the members' own records, and the series may have further members that aren't given here. A pair of members is compared in the methods that have both. The methods disagree on it if two put it in opposite orders, each by more than any stated margin, and it's otherwise too close to tell if one is within that margin. Signs are counted likewise. A percentage is null where the mean size is within the margin. Agreement between methods doesn't show that they're right.", "quantities": [{"quantity": "activation energy in the easiest direction, in eV", "methods_and_checks": ["r²SCAN forms and saddles in the DFT code, from a learned potential's search, with the other methods as single points on those structures, scaled to their own lattices. They're at 0 K, with one defect in a small periodic cell. Each activation energy counts from the lowest state in its own cell, so an interface that binds the mover can have a higher one than the crystal and still carry more. H, B, C, N and O were made to travel only as interstitials. Guests weren't tried inside the liner or cap. This sort missed its lab check, of activation energies along wires' interfaces. Differences between liners or caps were off by 0.39 eV, or 128% of their measured size. Real liners and caps are often amorphous, and ours are crystals."], "members": [{"member": "coincidence interface of Mo(001) with TiN(001)", "note": "For Br in place of Mo, with one Mo vacancy, at the interface: at its highest point in either direction the two sides have sheared by 0.4 Å, which one defect couldn't do to a wide interface, so that barrier may depend on the cell's width.", "r²SCAN": 2.38, "PBEsol": 2.46, "RPBE": 2.12}, {"member": "coincidence interface of Mo(110) with Ti-terminated TiN(111)", "r²SCAN": 3.67, "PBEsol": 3.61, "RPBE": 3.38}], "agreement": {"margin": 0.05, "all methods": {"on_each_member's_sign": {"agree": 2, "disagree": 0}, "on_each_pair's_order": {"agree": 1, "disagree": 0}}, "PBEsol against r²SCAN": {"on_each_member's_sign": {"agree": 2, "disagree": 0}, "on_each_pair's_order": {"agree": 1, "disagree": 0}, "mean_difference": 0.01, "mean_absolute_difference_as_percent_of_the_mean_size": 2.3, "mean_absolute_difference_in_changes_between_members_as_percent_of_their_mean_size": 10.9}, "RPBE against r²SCAN": {"on_each_member's_sign": {"agree": 2, "disagree": 0}, "on_each_pair's_order": {"agree": 1, "disagree": 0}, "mean_difference": -0.275, "mean_absolute_difference_as_percent_of_the_mean_size": 9.1, "mean_absolute_difference_in_changes_between_members_as_percent_of_their_mean_size": 2.3}}}, {"quantity": "segregation energy of the lowest state, in eV (negative where it's bound)", "methods_and_checks": ["r²SCAN forms and saddles in the DFT code, from a learned potential's search, with the other methods as single points on those structures, scaled to their own lattices. They're at 0 K, with one defect in a small periodic cell. Each activation energy counts from the lowest state in its own cell, so an interface that binds the mover can have a higher one than the crystal and still carry more. H, B, C, N and O were made to travel only as interstitials. Guests weren't tried inside the liner or cap. This sort missed its lab check, of activation energies along wires' interfaces. Differences between liners or caps were off by 0.39 eV, or 128% of their measured size. Real liners and caps are often amorphous, and ours are crystals."], "members": [{"member": "coincidence interface of Mo(001) with TiN(001)", "note": "For Br in place of Mo, with one Mo vacancy, at the interface: at its highest point in either direction the two sides have sheared by 0.4 Å, which one defect couldn't do to a wide interface, so that barrier may depend on the cell's width.", "r²SCAN": -3.02, "PBEsol": -2.44, "RPBE": -2.57}, {"member": "coincidence interface of Mo(110) with Ti-terminated TiN(111)", "r²SCAN": -1.36, "PBEsol": -1.1, "RPBE": -1.16}], "agreement": {"margin": 0.05, "all methods": {"on_each_member's_sign": {"agree": 2, "disagree": 0}, "on_each_pair's_order": {"agree": 1, "disagree": 0}}, "PBEsol against r²SCAN": {"on_each_member's_sign": {"agree": 2, "disagree": 0}, "on_each_pair's_order": {"agree": 1, "disagree": 0}, "mean_difference": 0.42, "mean_absolute_difference_as_percent_of_the_mean_size": 19.2, "mean_absolute_difference_in_changes_between_members_as_percent_of_their_mean_size": 19.3}, "RPBE against r²SCAN": {"on_each_member's_sign": {"agree": 2, "disagree": 0}, "on_each_pair's_order": {"agree": 1, "disagree": 0}, "mean_difference": 0.325, "mean_absolute_difference_as_percent_of_the_mean_size": 14.8, "mean_absolute_difference_in_changes_between_members_as_percent_of_their_mean_size": 15.1}}}, {"quantity": "activation energy in the easiest direction less the perfect crystal's, in eV", "methods_and_checks": ["r²SCAN forms and saddles in the DFT code, from a learned potential's search, with the other methods as single points on those structures, scaled to their own lattices. They're at 0 K, with one defect in a small periodic cell. Each activation energy counts from the lowest state in its own cell, so an interface that binds the mover can have a higher one than the crystal and still carry more. H, B, C, N and O were made to travel only as interstitials. Guests weren't tried inside the liner or cap. This sort missed its lab check, of activation energies along wires' interfaces. Differences between liners or caps were off by 0.39 eV, or 128% of their measured size. Real liners and caps are often amorphous, and ours are crystals."], "members": [{"member": "coincidence interface of Mo(001) with TiN(001)", "note": "For Br in place of Mo, with one Mo vacancy, at the interface: at its highest point in either direction the two sides have sheared by 0.4 Å, which one defect couldn't do to a wide interface, so that barrier may depend on the cell's width.", "r²SCAN": -1.59, "PBEsol": -1.54, "RPBE": -1.51}, {"member": "coincidence interface of Mo(110) with Ti-terminated TiN(111)", "r²SCAN": -0.3, "PBEsol": -0.38, "RPBE": -0.26}], "agreement": {"margin": 0.05, "all methods": {"on_each_member's_sign": {"agree": 2, "disagree": 0}, "on_each_pair's_order": {"agree": 1, "disagree": 0}}, "PBEsol against r²SCAN": {"on_each_member's_sign": {"agree": 2, "disagree": 0}, "on_each_pair's_order": {"agree": 1, "disagree": 0}, "mean_difference": -0.015, "mean_absolute_difference_as_percent_of_the_mean_size": 6.9, "mean_absolute_difference_in_changes_between_members_as_percent_of_their_mean_size": 10.1}, "RPBE against r²SCAN": {"on_each_member's_sign": {"agree": 2, "disagree": 0}, "on_each_pair's_order": {"agree": 1, "disagree": 0}, "mean_difference": 0.06, "mean_absolute_difference_as_percent_of_the_mean_size": 6.3, "mean_absolute_difference_in_changes_between_members_as_percent_of_their_mean_size": 3.1}}}, {"quantity": "activation energy of that mover's dilute flux in the easiest direction less the perfect crystal's, in eV (with the segregation energy counted)", "methods_and_checks": ["r²SCAN forms and saddles in the DFT code, from a learned potential's search, with the other methods as single points on those structures, scaled to their own lattices. They're at 0 K, with one defect in a small periodic cell. Each activation energy counts from the lowest state in its own cell, so an interface that binds the mover can have a higher one than the crystal and still carry more. H, B, C, N and O were made to travel only as interstitials. Guests weren't tried inside the liner or cap. This sort missed its lab check, of activation energies along wires' interfaces. Differences between liners or caps were off by 0.39 eV, or 128% of their measured size. Real liners and caps are often amorphous, and ours are crystals."], "members": [{"member": "coincidence interface of Mo(001) with TiN(001)", "note": "For Br in place of Mo, with one Mo vacancy, at the interface: at its highest point in either direction the two sides have sheared by 0.4 Å, which one defect couldn't do to a wide interface, so that barrier may depend on the cell's width.", "r²SCAN": -4.61, "PBEsol": -3.98, "RPBE": -4.08}, {"member": "coincidence interface of Mo(110) with Ti-terminated TiN(111)", "r²SCAN": -1.67, "PBEsol": -1.48, "RPBE": -1.41}], "agreement": {"margin": 0.05, "all methods": {"on_each_member's_sign": {"agree": 2, "disagree": 0}, "on_each_pair's_order": {"agree": 1, "disagree": 0}}, "PBEsol against r²SCAN": {"on_each_member's_sign": {"agree": 2, "disagree": 0}, "on_each_pair's_order": {"agree": 1, "disagree": 0}, "mean_difference": 0.41, "mean_absolute_difference_as_percent_of_the_mean_size": 13.1, "mean_absolute_difference_in_changes_between_members_as_percent_of_their_mean_size": 15.0}, "RPBE against r²SCAN": {"on_each_member's_sign": {"agree": 2, "disagree": 0}, "on_each_pair's_order": {"agree": 1, "disagree": 0}, "mean_difference": 0.395, "mean_absolute_difference_as_percent_of_the_mean_size": 12.6, "mean_absolute_difference_in_changes_between_members_as_percent_of_their_mean_size": 9.2}}}]}